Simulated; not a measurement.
{"property": "energy of slip along a plane", "host": "NbC", "host_structure": "rock-salt", "slip": "slip by 1/6[-1 -1 2] on (1 1 1)", "series": ["The slip by 1/6[-1 -1 2] on (1 1 1) in rock-salt crystals", "Slip in rock-salt NbC"], "definition": "It's the generalised stacking-fault energy: the excess over the perfect crystal, for each unit of area, as the crystal above a plane slips on that below. Its highest value is the unstable fault energy, and isn't a dislocation's Peierls barrier. On the straight path the atoms and the cell relax only along the normal. No atom relaxes along the vector, and the plane keeps its smallest cell, so a lower route may exist.", "method": "r²SCAN, with plane waves and PAW, in a leaning periodic cell of 18 atoms with no vacuum, and one slip plane in its 23 Å. The learned potential PET-MAD mapped 77 shifts, up to 0.6 Å to either side of the straight path. It found no route over 4% lower, and r²SCAN's top fell by under 2% when it was shaken and freed sideways. The plane waves faded out smoothly about a cutoff of 390 eV, with Gaussian smearing of 0.2 eV, and energies are taken to zero width. It was relaxed on 10×10×1 k-points, and its energy is on 18×18×2. The DFT code's search for lower electronic states ran on each final structure, and included magnetic ones. PBEsol, RPBE and LDA repeated the highest points and the end as single points on r²SCAN's structures, at 390, 390 and 390 eV. The structures were scaled by 0.993 for PBEsol, 1.005 for RPBE and 0.988 for LDA, which brings the pure host to that functional's own volume. There is no spin–orbit coupling, and no vibration or temperature. Neighbours are listed out to 2.73 Å, or to 1.22 times the nearest one's distance if that is more.", "known_errors": "The energy of slip hasn't been checked against measurements. Cells half as long again moved six curves' tops by 0.3% on average. A search on a wider grid, with about four times the points, found no lower unbroken path for any of 20 curves drawn at random.", "geometry_r2SCAN": {"vector_in_the_printed_cells_ang": [-1.585, -0.915, 0.0], "its_length_ang": 1.83, "gap_between_the_atomic_planes_ang": 1.294}, "straight_path": {"highest_energy_mJ_per_m2": {"r2SCAN": 1632, "PBEsol": 1697, "RPBE": 1505, "LDA": 1757}, "agreement": "The methods agree on the sign. They span 252, or 15% of their mean size.", "its_share_of_the_vector": 0.55, "steepest_slope_r2SCAN_GPa": 24.97, "curve_r2SCAN": {"share_of_the_vector": [0.1, 0.2, 0.3, 0.4, 0.5, 0.55, 0.6, 0.7, 0.8, 0.9, 1.0], "energy_mJ_per_m2": [174, 572, 1022, 1394, 1602, 1632, 1611, 1435, 1152, 884, 768], "restoring_stress_GPa": [17.48, 24.65, 23.46, 16.44, 6.14, 0.55, -4.81, -13.28, -16.16, -11.63, 0.0], "expansion_along_the_normal_ang": [0.02, 0.05, 0.1, 0.16, 0.2, 0.22, 0.23, 0.24, 0.22, 0.2, 0.21], "shortest_distance_across_the_plane_ang": ["Nb–C 2.19", "Nb–C 2.18", "Nb–C 2.18", "Nb–C 2.20", "Nb–C 2.22", "Nb–C 2.23", "Nb–C 2.24", "Nb–C 2.25", "Nb–C 2.26", "Nb–C 2.29", "Nb–C 2.34"]}, "at_the_highest_point_r2SCAN": {"on_the_coarser_mesh_mJ_per_m2": 1672, "nearest_inequivalent_atoms": [{"element": "Nb", "height_ang": -3.32, "neighbours_ang": "6 C at 2.246", "bader_charge_e": 1.84}, {"element": "C", "height_ang": -2.01, "neighbours_ang": "3 Nb at 2.205, 3 Nb at 2.247", "bader_charge_e": -1.86}, {"element": "Nb", "height_ang": -0.78, "neighbours_ang": "3 C at 2.205, 2 C at 2.230", "bader_charge_e": 1.71}, {"element": "C", "height_ang": 0.78, "neighbours_ang": "2 Nb at 2.230, 3 Nb at 2.254", "bader_charge_e": -1.68}, {"element": "Nb", "height_ang": 2.1, "neighbours_ang": "3 C at 2.225, 3 C at 2.254", "bader_charge_e": 1.84}, {"element": "C", "height_ang": 3.37, "neighbours_ang": "6 Nb at 2.227", "bader_charge_e": -1.85}], "cell_ang": [[3.169, 0.0, 0.0], [1.585, 2.745, 0.0], [-0.872, -0.503, 23.508]], "atoms_ang": ["C 3.169 1.830 0.579", "Nb 1.585 0.915 1.881", "C 0.000 0.000 3.175", "Nb 3.169 1.830 4.449", "C 1.585 0.915 5.759", "Nb 0.000 0.000 7.062", "C 3.169 1.830 8.367", "Nb 1.585 0.915 9.597", "C 3.882 2.241 11.163", "Nb 2.298 1.327 12.479", "C 0.713 0.412 13.746", "Nb 3.882 2.241 15.019", "C 2.298 1.327 16.337", "Nb 0.713 0.412 17.628", "C 3.882 2.241 18.916", "Nb 2.298 1.327 20.206", "C 0.713 0.412 21.506", "Nb 3.882 2.241 22.797"]}}, "energy_at_the_straight_path's_end_mJ_per_m2": {"r2SCAN": 768, "PBEsol": 792, "RPBE": 708, "LDA": 823}, "perfect_crystal_r2SCAN": {"space_group": "Fm-3m (225)", "unstrained_cell_to_which_the_indices_refer": {"a_ang": 4.482, "b_ang": 4.482, "c_ang": 4.482, "alpha": 90.0, "beta": 90.0, "gamma": 90.0}, "bulk_modulus_at_fixed_shape_and_sites_GPa": 311, "atoms": [{"element": "C", "neighbours_ang": "6 Nb at 2.241", "bader_charge_e": -1.85}, {"element": "Nb", "neighbours_ang": "6 C at 2.241", "bader_charge_e": 1.85}]}, "run_times": ["r²SCAN relaxation of the perfect crystal, in the DFT code (2 atoms): 14 s on 8 vCPUs (AMD EPYC).", "a search of paths of slip on the learned potential PET-MAD (10 atoms): 38 s on 16 vCPUs (Intel Xeon).", "r²SCAN single points of the perfect crystal, in the DFT code (18 atoms): 74 s on 8 vCPUs (Intel Xeon).", "r²SCAN relaxations and single points along a slip, in the DFT code, 3 runs (18 atoms): 144 to 1,673 s each on 16 vCPUs (AMD EPYC 9755).", "PBEsol search for the perfect crystal's volume, in the DFT code (2 atoms): 15 s on 8 vCPUs (AMD EPYC 9755).", "PBEsol single points on r²SCAN's structures, in the DFT code (18 atoms): 134 s on 16 vCPUs (Intel Xeon 6975P-C).", "RPBE search for the perfect crystal's volume, in the DFT code (2 atoms): 9 s on 8 vCPUs (AMD EPYC 9755).", "RPBE single points on r²SCAN's structures, in the DFT code (18 atoms): 206 s on 16 vCPUs (AMD EPYC 9755).", "LDA search for the perfect crystal's volume, in the DFT code (2 atoms): 8 s on 8 vCPUs (AMD EPYC 9755).", "LDA single points on r²SCAN's structures, in the DFT code (18 atoms): 179 s on 16 vCPUs (AMD EPYC 9755)."]}